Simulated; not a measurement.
{"property": "how strain changes a point defect's energies", "host": "monoclinic HfO2", "formula": "HfO2", "defect": "a vacancy of Hf", "symbol": "v_Hf", "method": "Plane-wave PAW DFT, in a supercell of 144 sites with one k-point away from Γ, Gaussian smearing of 0.01 eV and no symmetry, at 0 K and without vibrations, dispersion or spin–orbit coupling. Each charge starts from its own lowest site, structure and spin, which a search of many sites, rebonded shapes and random moves had found in r²SCAN and HSE06, without strain and with an older build. HSE06 relaxed the atoms to 0.005 eV/Å without strain, and to 0.01 at each strain of the series. DD-r²SCAN and r²SCAN each moved the atoms again, without strain. Each method has its own lattice and elastic constants, and its cutoff's middle is 510 eV in HSE06, 570 eV in DD-r²SCAN and 570 eV in r²SCAN. DD-r²SCAN is a dielectric-dependent global hybrid on r²SCAN, whose 22.0% of exact exchange is the inverse of r²SCAN's optical permittivity. Each relaxed cell was searched for lower electronic states. A strained one starts from the unstrained structure and magnetic order, so another form may come lower under strain. Dipoles come from the stress less the perfect supercell's, averaged over the defect's own symmetry. Charged formation energies have Kumagai and Oba's correction, with r²SCAN's static permittivity and its slope in the strain. Their dipoles take the band edge's own slope, in place of the program's estimated offset.", "known_error": "Against measurements, and as a share of their mean size, HSE06 missed the volumes of 12 dopants in Si, Ge, GaAs and diamond by 20% on average, the pressure shifts of 16 levels in Si, Ge, GaAs and InP by 19%, and the traceless dipoles of 6 defects in Si and diamond by 26%, with every clear sign right. Most of those levels' shifts are largely the band's own. No other host was checked, and so no oxide or nitride.", "definitions": "Strain and stress are positive in tension. The conventional cell's a lies along x and its b in the plane of x and y, and tensors are listed as xx, yy, zz, yz, xz and xy. The elastic dipole is minus the formation energy's slope in the strain, with the atoms' chemical potentials fixed. The relaxation volume is that energy's slope in the pressure, where 1 Å³ is 6.24 meV/GPa. It's the crystal's change of volume at a fixed number of sites. An atom's listed neighbours are only its nearest, and may leave out bonds that are over about a tenth longer. So these volumes and the series leave out the new site that a vacancy's atom may take elsewhere, which its formation volume and enthalpy would include. A charged defect's values depend on where its electrons go, and have the Fermi level tied to the valence band's top unless they name the conduction band. Where a strain splits either edge, dipoles and slopes take its mean, while the series takes the highest valence state and the lowest conduction one. Under biaxial strain the crystal is a film on the named plane with a free face, and under uniaxial stress a bar along the named direction with free sides, both by linear elasticity. The values hold only for the printed form and its copies under the host's symmetry. Any form on an unlike site or along an unlike bond wasn't strained, though it can lie close in energy and have slopes of the other sign.", "notes": ["At the charge -4: The search had doubts of its own about this state, such as a rearranged host or a poor fit to a point charge.", "By the search it can also take the charge -1, 0 and +1, at which it wasn't strained.", "In HSE06 the correction for the charge's images gives +3 Å³ of the relaxation volume of the charge -4, which is less sure for that."], "host_crystal": {"space_group": "P2_1/c", "a_b_c_Å": {"HSE06": [5.127, 5.174, 5.302], "DD-r²SCAN": [5.102, 5.164, 5.274], "r²SCAN": [5.113, 5.182, 5.295]}, "β_in_HSE06_degrees": 99.6, "volume_per_atom_Å3": {"HSE06": 11.56, "DD-r²SCAN": 11.42, "r²SCAN": 11.53}, "bulk_modulus_GPa": {"HSE06": 209, "DD-r²SCAN": 202, "r²SCAN": 195}, "elastic_constants_in_HSE06_GPa": {"C11": 358, "C12": 180, "C13": 107, "C15": 45, "C22": 421, "C23": 174, "C25": -9, "C33": 305, "C35": 2, "C44": 97, "C46": -11, "C55": 101, "C66": 141}, "band_gap_eV": {"HSE06": 5.72, "DD-r²SCAN": 6.59, "r²SCAN": 4.59}, "gap_under_pressure_meV_per_GPa": {"HSE06": 0.4, "DD-r²SCAN": 7.8, "r²SCAN": 5.4}, "dipole_to_add_per_unit_charge_for_the_conduction_band_in_HSE06_eV": [0.9, 1.7, -2.1, 0.0, -2.7, 0.0]}, "states": [{"charge": -4, "net_spin_μB": 0, "structure_in_HSE06": {"point_group_within_0.1_Å": "1", "in_words": "A site of Hf, which in the perfect crystal has 7 neighbours at a mean 2.15 Å, is empty, with 2 O at 2.15 to 2.19 Å and 5 O at 2.35 to 2.50 Å from its middle. The host's other largest moves are O by 0.31 Å.", "nearest_atoms_Å": ["O 1.17 -1.66 -0.71", "O 1.84 1.12 0.32", "O -0.76 1.57 -1.55", "O 0.70 -0.69 2.16", "O -1.26 1.67 1.29", "O -1.80 -1.27 1.16", "O -1.30 -1.18 -1.77"]}, "elastic_dipole_eV": {"HSE06": [23.4, 9.2, 3.7, -1.0, -1.5, -0.4], "DD-r²SCAN": [24.2, 8.4, 6.4, -1.0, -1.9, -0.4], "r²SCAN": [22.9, 7.7, 5.4, -1.0, -1.4, -0.3]}, "relaxation_volume_Å3": {"HSE06": 9.7, "DD-r²SCAN": 11.5, "r²SCAN": 10.9}, "relaxation_volume_with_the_Fermi_level_at_the_conduction_band_Å3": {"HSE06": 9.4, "DD-r²SCAN": 6.5, "r²SCAN": 7.4}, "slopes_of_the_formation_energy": {"meV_per_%_of_biaxial_strain": {"(0 0 1)": {"HSE06": -297, "DD-r²SCAN": -271, "r²SCAN": -259}}, "meV_per_%_of_strain_under_uniaxial_stress": {"[1 0 0]": {"HSE06": -201, "DD-r²SCAN": -213, "r²SCAN": -201}}}}], "agreement_of_the_methods": "Each of the defect's volumes and slopes has 3 methods. Of the 4 that aren't close to zero, they agree on every sign, and their range is a median 14% of the largest size.", "series_in_HSE06": {"hydrostatic_pressure": {"volume_change_%": [-1.5, 0.0, 1.5], "pressure_GPa": [3.05, 0.0, -3.16], "band_gap_eV": [5.732, 5.718, 5.723], "charge_-4": {"change_in_formation_energy_meV": [200, 0, -172], "mean_distance_from_an_empty_site_of_Hf_to_its_neighbours_Å": [2.333, 2.351, 2.373]}}, "biaxial_strain_on_(0 0 1)": {"strain_%": [-2.0, -1.0, 0.0, 1.0, 2.0], "stress_GPa": [-8.91, -4.41, 0.0, 4.24, 8.28], "volume_change_per_unit_strain": 1.08, "band_gap_eV": [5.882, 5.782, 5.718, 5.67, 5.63], "rise_of_the_valence_top_beyond_its_mean_slope_meV": [-37, -8, 0, -7, -28], "charge_-4": {"change_in_formation_energy_meV": [619, 302, 0, -292, -581], "mean_distance_from_an_empty_site_of_Hf_to_its_neighbours_Å": [2.309, 2.33, 2.351, 2.372, 2.393]}}, "uniaxial_stress_along_[1 0 0]": {"strain_%": [-1.0, 0.0, 1.0], "stress_GPa": [-2.48, 0.0, 2.59], "volume_change_per_unit_strain": 0.49, "band_gap_eV": [5.737, 5.718, 5.7], "charge_-4": {"change_in_formation_energy_meV": [195, 0, -205], "mean_distance_from_an_empty_site_of_Hf_to_its_neighbours_Å": [2.348, 2.351, 2.356]}}}, "run_times": ["HSE06 relaxation and search for lower states of the perfect supercell, in the DFT code (144 atoms): 42 s on one H200.", "HSE06 relaxation and search for lower states, in the DFT code (143 atoms): 41 s on one H200.", "HSE06 relaxations and searches for lower states under strain of the perfect supercell, in the DFT code, 2 runs (144 atoms): 76 to 92 s each on one H200.", "HSE06 relaxations and searches for lower states under strain of the perfect supercell, in the DFT code (144 atoms): 138 s on one H100.", "HSE06 relaxations and searches for lower states under strain, in the DFT code (143 atoms): 259 s on one H200.", "DD-r²SCAN relaxation and search for lower states of the perfect supercell, in the DFT code (144 atoms): 56 s on one H200.", "DD-r²SCAN relaxation and search for lower states, in the DFT code (143 atoms): 62 s on one H200.", "r²SCAN relaxation and search for lower states of the perfect supercell, in the DFT code (144 atoms): 178 s on 16 vCPUs (AMD EPYC).", "r²SCAN relaxation and search for lower states, in the DFT code (143 atoms): 248 s on 16 vCPUs (AMD EPYC)."]}